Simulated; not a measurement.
{"material": "Pm-3m LaMg(100) on I-42d AgInTe₂(001)", "family": "metals on semiconductors and insulators", "design": {"substrate": "AgInTe2", "film": "LaMg", "fit": 1}, "method": "One abrupt interface between two stoichiometric slabs in vacuum, at 0 K, with the film strained to the substrate. Indices are on the axes of each space group's standard setting. Each crystal was relaxed beforehand in r²SCAN+rVV10 in VASP. The learned potential PET-MAD ranked its faces and endings, and with D3 chose the arrangement, and but for magnetic metals and some other magnets set the film's thinning and inner displacements and each slab's far face, which DFT holds as they are. r²SCAN+rVV10 in our DFT code (PAW, 480 eV, dipole correction) relaxed up to 6 Å on each side of the interface, and the same atoms of each slab alone, for up to three pairs of endings. The values are those of the pair with the highest work of separation less the cost of its two cuts, which is the potential's less what the bare slabs gain in DFT. Band edges are those of the unstrained bulk crystals in HSE06, plus any spin–orbit shift from r²SCAN in VASP, lined up by the atoms' potentials in each slab's middle, and followed to the interface along any field there.", "check_against_measurements": {"summary": "The barriers were compared with published measurements on 249 pairs, whatever face was measured and with a pair's two barriers related by its measured gap, and were 0.45 eV off for electrons and 0.53 for holes (root mean square), with the largest misses on wide gaps. Their differences between two substrates under one metal beat predicting none, though for electrons only narrowly without the gaps of over 5 eV, but those between two metals on one substrate didn't: they were 0.44 eV off against 0.38, though 70% of those measured at 0.2 eV or more had the right sign. The works were compared with those of 62 pairs, mostly from liquid drops on ceramics or glass and then raised by 28% (the median by which the solid metals' calculated surface energies exceed their liquids' measured surface tensions), and were 0.76 J/m² too high on average, most of all on nitrides, SiC and diamond, and their differences were worse than predicting none (1.04 against 0.54 J/m²). The dipole is unchecked. Where two metals' barriers were calculated to differ by 0.65 eV or more, the measured difference was typically a third of that, so a ranking of metals is the calculation's, and may not hold in real contacts. The 25 electron barriers that were calculated at 0.6 eV or less, with 1.5 eV or more for holes, were 0.5 eV too low on average. About a fifth of the library was added after this comparison: most of its magnets, ordered alloys and semimetals, every crystal of over 24 atoms, and those with Pr, Nd or a noble gas. Eleven electron barriers with those metals, seven of them Cr's, were then 0.77 eV off, or 0.43 without Cr on BN, which was 2.2 eV too low. Three more were stopped unfinished.", "properties": {"electron barrier": {"bar": "missed, with an error in a change of substrate of 0.63 eV, against a bar of 0.40 and 1.31 for predicting no change", "least_change_taken_as_resolved": "0.65 eV"}, "hole barrier": {"bar": "missed, with an error in a change of substrate of 0.80 eV, against a bar of 0.40 and 1.71 for predicting no change", "least_change_taken_as_resolved": "0.8 eV"}}, "failed": {"a barrier's change between two metals on one substrate": "an error of 0.44 eV, against a bar of 0.40 and 0.38 for predicting no change", "work of separation": "an error in a change of 1.04 J/m², against a bar of 0.45 and 0.54 for predicting no change"}}, "known_limit": "Against measurements of liquid metals on crystals with a gap, this method's works of separation did worse than predicting no change. They are those of ideal, clean faces, and can be many times the measured ones, above all on diamond, SiC and nitrides. Our DFT code often warns that a k-mesh, which is shifted off Γ, lacks the crystal's symmetry. For 107 bulk crystals with that warning, the HSE06 gaps were within 0.1 eV of VASP's. Its effect on the slabs is untested.", "warnings": ["Nothing tests how far the two crystals would react in time, or whether this interface could be grown. Other faces, endings or oxygen contents can give very different values."], "caution": "Some of these results are doubtful; see the notes after them.", "substrate": {"formula": "AgInTe2", "space_group": "I-42d", "lattice_lengths_A": [6.496, 6.496, 12.691], "face": "(001)", "cells_in_the_ending": 1, "outer_planes_before_relaxing": "Te, AgIn at 1.6 Å (the cut goes through a plane of Te₂, and leaves it partly filled, with Te)", "on_the_relaxed_bare_face": "each element's outermost atom lies at a depth of 0.0 Å for Te, 1.9 Å for Ag and 2.1 Å for In", "hse06_gap_eV": 0.8, "r2scan_rvv10_gap_without_spin_orbit_coupling_eV": 0.55, "spin_orbit_coupling_included": true, "bare_ionisation_energy_eV": 5.77, "bare_electron_affinity_eV": 4.97}, "film": {"formula": "LaMg", "space_group": "Pm-3m", "lattice_lengths_A": [3.963, 3.963, 3.963], "face": "(100)", "cells_in_the_ending": 1, "outer_planes_before_relaxing": "La, Mg at 2.0 Å", "on_the_relaxed_bare_face": "each element's outermost atom lies at a depth of 0.0 Å for La and 1.7 Å for Mg", "note": "The lattice lengths are the unstrained crystal's, and the bare levels the strained film's.", "bare_work_function_eV": 2.6}, "fit": "5 cells of LaMg(100) on 2 of AgInTe₂(001), with [02-1] along [110], in 84.4 Å² and 86 atoms; the film is strained by +3.7% and +3.7% in the plane and −6.1% along its normal", "values": {"electron_barrier_eV": 0.06, "hole_barrier_eV": 0.74, "work_of_separation_J_per_m2": 2.38, "shortest_distance_across_A": 2.9, "interface_dipole_eV": -2.43}, "standard_errors": {"electron_barrier_eV": 0.2, "hole_barrier_eV": 0.2, "interface_dipole_eV": 0.2}, "definitions": {"electron_barrier_eV": "The substrate's conduction edge less the Fermi level.", "hole_barrier_eV": "The Fermi level less the substrate's valence edge.", "work_of_separation_J_per_m2": "The energy to part the interface into two relaxed slabs, with the film still strained.", "shortest_distance_across_A": "The shortest distance between an atom of the substrate and one of the film.", "interface_dipole_eV": "How far joining raises the film's levels against the substrate's, from where a common vacuum level puts them.", "standard_errors": "Rough allowances for tied endings, a field in a slab, charge in r²SCAN's bands or a semimetal's gap on the k-mesh. They aren't statistical, and leave out the method's own error."}, "search": ["the learned potential PET-MAD, with D3's dispersion, relaxed 32 placings of 2 pairs of endings, and has a work of separation of 2.30 J/m² for this one", "AgInTe₂ ends, before relaxing and in one cell of its face, in Te, AgIn at 1.6 Å (the cut goes through a plane of Te₂, and leaves it partly filled, with Te)", "LaMg ends, before relaxing and in one cell of its face, in La, Mg at 2.0 Å"], "other_endings": ["in the same DFT with LaMg ending in Mg, La at 2.0 Å, which ranks 0.59 J/m² behind: electron barrier 0.09 eV, hole barrier 0.71 eV, dipole −1.45 eV and work of separation 1.78 J/m², with a bare work function of 3.60 eV for LaMg and Mg–Ag nearest across (its joined cell's furthest atom, of In, moved 1.91 Å; less sure, for charge in r²SCAN's own bands, a rearranged joined cell, the start of a reaction or of mixing and a slab that may have changed form)"], "bonding": "shortest distance across 2.90 Å (Mg–Te, the film's atom first); contacts within 1.17 times their covalent radii and 0.7 Å of both atoms' shortest: Mg–Te 2.4 per nm² at 2.90–2.96 Å, La–Te 11.8 per nm² at 3.05–3.40 Å, La–Ag 7.1 per nm² at 3.07–3.50 Å, Mg–Ag 1.2 per nm² at 3.09 Å, La–In 5.9 per nm² at 3.31–3.49 Å", "structure": {"cell_A": [[6.496, 6.496, 0.0], [-6.496, 6.496, 0.0], [0.0, 0.0, 46.08]], "symbols": "Te Ag In Te Te Ag In Te Te Ag In Te Te Ag In Te Te Ag In Te Te Ag In Te Te Ag In Te Te Ag In Te Te Ag In Te Te Ag In Te Te Ag In Te Te Ag In Te Te Ag In Te Te Ag In Te Mg La Mg La Mg La Mg La Mg La Mg La Mg La Mg La Mg La Mg La Mg La Mg La Mg La Mg La Mg La", "substrate_atoms": 56, "positions_from_the_learned_potential_A": [[4.59, 5.43, 6.86], [-2.35, 10.09, 8.73], [5.99, 6.09, 9.02], [1.65, 4.73, 10.17], [-1.73, 8.14, 10.48], [3.06, 6.34, 11.92], [0.05, 9.76, 11.95], [4.87, 4.9, 13.52], [-4.87, 8.09, 13.52], [0.0, 0.0, 15.11], [3.25, 3.25, 15.11], [-1.6, 8.12, 16.69], [1.6, 4.87, 16.69], [0.0, 3.25, 18.28], [-3.25, 6.5, 18.28], [1.62, 1.65, 19.86], [-1.62, 11.34, 19.86], [3.25, 3.25, 21.45], [0.0, 0.0, 21.45], [1.65, 4.87, 23.04], [-1.65, 8.12, 23.04], [-3.2, 6.5, 24.68], [0.05, 3.24, 24.62], [4.15, 4.31, 25.72], [-5.3, 7.62, 26.15], [4.97, 6.81, 26.78], [-2.75, 8.4, 27.4], [1.56, 4.16, 28.9], [-1.9, 5.43, 6.86], [-2.35, 3.6, 8.73], [-0.51, 6.09, 9.02], [1.65, 11.23, 10.17], [4.76, 8.14, 10.48], [-3.43, 6.34, 11.92], [0.05, 3.26, 11.95], [-1.62, 4.9, 13.52], [1.62, 8.09, 13.52], [0.0, 6.5, 15.11], [3.25, 9.74, 15.11], [-1.6, 1.62, 16.69], [1.6, 11.37, 16.69], [0.0, 9.74, 18.28], [3.25, 6.5, 18.28], [1.62, 8.15, 19.86], [-1.62, 4.84, 19.86], [-3.25, 3.25, 21.45], [0.0, 6.5, 21.45], [-4.84, 4.87, 23.04], [4.84, 8.12, 23.04], [2.98, 6.78, 24.69], [-0.03, 9.8, 24.59], [-1.4, 5.05, 26.26], [1.67, 8.52, 26.54], [-0.11, 8.24, 28.7], [-2.24, 2.81, 27.83], [-0.95, 11.55, 29.06], [0.24, 8.02, 39.22], [2.84, 6.72, 37.38], [0.25, 8.02, 35.52], [2.86, 6.73, 33.64], [0.34, 7.77, 31.66], [2.89, 6.85, 29.43], [-1.06, 11.92, 39.22], [1.55, 10.62, 37.38], [-1.05, 11.92, 35.52], [1.55, 10.47, 33.68], [5.57, 5.64, 31.91], [1.76, 10.44, 30.05], [-3.66, 6.72, 39.22], [-1.05, 5.42, 37.38], [-3.65, 6.72, 35.52], [-1.19, 5.47, 33.65], [-3.83, 6.6, 31.89], [-1.33, 5.53, 29.53], [1.54, 4.12, 39.22], [-2.35, 9.32, 37.38], [1.55, 4.12, 35.52], [-2.34, 9.35, 33.72], [1.29, 4.28, 31.8], [-2.43, 9.28, 30.59], [-2.36, 2.83, 39.22], [0.25, 1.52, 37.38], [-2.35, 2.82, 35.52], [0.34, 1.58, 33.75], [-2.05, 2.7, 31.73], [0.53, 1.3, 29.37]], "relaxed_positions_A": [[4.59, 5.43, 6.86], [-2.35, 10.09, 8.73], [5.99, 6.09, 9.02], [1.65, 4.73, 10.17], [-1.73, 8.14, 10.48], [3.06, 6.34, 11.92], [0.05, 9.76, 11.95], [4.87, 4.9, 13.52], [-4.87, 8.09, 13.52], [0.0, 0.0, 15.11], [3.25, 3.25, 15.11], [-1.6, 8.12, 16.69], [1.6, 4.87, 16.69], [0.0, 3.25, 18.28], [-3.25, 6.5, 18.28], [1.62, 1.65, 19.86], [-1.62, 11.34, 19.86], [3.25, 3.25, 21.45], [0.0, 0.0, 21.45], [1.65, 4.87, 23.04], [-1.65, 8.12, 23.04], [-3.2, 6.49, 24.7], [0.08, 3.2, 24.66], [4.06, 4.32, 25.74], [-5.32, 7.58, 26.22], [4.9, 6.83, 26.83], [-2.7, 8.22, 27.34], [1.63, 4.15, 28.87], [-1.9, 5.43, 6.86], [-2.35, 3.6, 8.73], [-0.51, 6.09, 9.02], [1.65, 11.23, 10.17], [4.76, 8.14, 10.48], [-3.43, 6.34, 11.92], [0.05, 3.26, 11.95], [-1.62, 4.9, 13.52], [1.62, 8.09, 13.52], [0.0, 6.5, 15.11], [3.25, 9.74, 15.11], [-1.6, 1.62, 16.69], [1.6, 11.37, 16.69], [0.0, 9.74, 18.28], [3.25, 6.5, 18.28], [1.62, 8.15, 19.86], [-1.62, 4.84, 19.86], [-3.25, 3.25, 21.45], [0.0, 6.5, 21.45], [-4.84, 4.87, 23.04], [4.84, 8.12, 23.04], [2.98, 6.79, 24.65], [-0.09, 9.88, 24.64], [-1.38, 5.03, 26.28], [1.64, 8.49, 26.48], [-0.06, 8.19, 28.69], [-2.3, 2.81, 27.82], [-0.96, 11.55, 29.05], [0.27, 8.0, 39.31], [2.87, 6.7, 37.47], [0.27, 8.0, 35.62], [2.9, 6.72, 33.67], [0.36, 7.81, 31.73], [2.94, 6.84, 29.64], [-1.03, 11.9, 39.31], [1.57, 10.59, 37.47], [-1.02, 11.89, 35.62], [1.6, 10.44, 33.71], [5.6, 5.55, 31.91], [1.75, 10.5, 29.98], [-3.63, 6.7, 39.31], [-1.02, 5.4, 37.47], [-3.62, 6.7, 35.62], [-1.15, 5.46, 33.7], [-3.78, 6.57, 31.92], [-1.2, 5.5, 29.64], [1.57, 4.1, 39.31], [-2.32, 9.29, 37.47], [1.57, 4.1, 35.62], [-2.31, 9.32, 33.66], [1.35, 4.27, 31.82], [-2.42, 9.22, 30.49], [-2.33, 2.8, 39.31], [0.27, 1.5, 37.47], [-2.32, 2.8, 35.62], [0.33, 1.55, 33.74], [-2.12, 2.76, 31.83], [0.39, 1.37, 29.52]], "largest_force_eV_per_A": 0.043}, "notes_on_the_results": {"warnings": ["AgInTe₂'s bare levels, and so the dipole, are those of its partly filled plane, and may be far from a real surface's. So may the line-up, where the crystals hardly bond.", "The Fermi level has reached r²SCAN's own conduction band, whose carriers hold it back, so the barriers are less sure. The edges are read just behind the relaxed atoms.", "The joined cell has rearranged, moving an atom of Te in AgInTe₂ by 2.6 Å, and another search could end elsewhere.", "The crystals have begun to react or mix, and the values include that. These atoms have lost at least half of their shortest bonds to their own crystal, and are bonded to the other: 1 Te of AgInTe₂ (from Ag to Mg)."]}, "run_times": ["structure search with the learned potential PET-MAD and D3 (86 atoms): 273 s on 16 vCPUs (AMD EPYC).", "r²SCAN+rVV10 potentials and edges of a bulk crystal in our DFT code (8 atoms): 6 s on 16 vCPUs (AMD EPYC).", "HSE06 band edges of a bulk crystal in our DFT code (8 atoms): 16 s on 16 vCPUs (AMD EPYC).", "r²SCAN+rVV10 relaxation of a slab in our DFT code, 2 runs (56 to 86 atoms): 55 to 299 s each on 16 vCPUs (AMD EPYC, Intel Xeon).", "r²SCAN+rVV10 single point of a slab in our DFT code, 2 runs (56 to 86 atoms): 79 to 306 s each on 16 vCPUs (AMD EPYC, Intel Xeon).", "r²SCAN+rVV10 relaxation of a slab in our DFT code, 3 runs (30 to 86 atoms): 150 to 1,646 s each on 16 vCPUs (Intel Xeon).", "r²SCAN+rVV10 single point of a slab in our DFT code, 3 runs (30 to 86 atoms): 98 to 1,735 s each on 16 vCPUs (Intel Xeon)."]}